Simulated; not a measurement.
{"formula": "La5Y3O12", "space_group": "I2_12_12_1", "property": "infrared spectrum", "method": {"name": "r²SCAN, from the harmonic vibrations at Γ and the Born charges", "program": "dft", "known_error": "In our tests of r²SCAN on 200 measured infrared and Raman lines of 41 crystals, half of the frequencies were within 1.6% and nine in ten within 7%, soft ones worst, but no intensity was compared with a measurement."}, "notes": ["By symmetry, the optical modes are 27A, seen in Raman spectra alone; and 30B1 + 30B2 + 30B3, seen in both Raman and infrared spectra.", "Only a few kinds of bond are examined in naming a mode's motion, so it may also stretch others.", "The lines are at their harmonic, transverse frequencies. Stability away from Γ wasn't calculated. Intensities are areas, averaged over directions and for a mole of the formula as it's written. A relative one has the largest as 100, and is null where symmetry forbids the line. Brackets give the direction of the field that is absorbed. Only the main shares of the kinetic energy are given.", "The remaining notes are on the crystal's structure and ground state.", "The gap in r²SCAN is typically 20 to 30% too narrow, by our tests."], "caution": "Some of these results are doubtful; see the notes after them.", "values": {"infrared_active_lines": 90, "strongest_line_cm-1": 302, "its_intensity_km_per_mol": 2444, "total_intensity_km_per_mol": 17917, "highest_polar_longitudinal_frequency_cm-1": 568, "lines": [{"frequency_cm-1": 87, "symmetry": "B1 (∥ c)", "relative_intensity": 0, "raman_active": true, "kinetic_energy": "La 83%"}, {"frequency_cm-1": 87, "symmetry": "B2 (∥ b)", "relative_intensity": 0, "raman_active": true, "kinetic_energy": "La 92%"}, {"frequency_cm-1": 89, "symmetry": "B3 (∥ a)", "relative_intensity": 0, "raman_active": true, "kinetic_energy": "La 91%"}, {"frequency_cm-1": 92, "symmetry": "B2 (∥ b)", "relative_intensity": 0, "raman_active": true, "kinetic_energy": "La 69%, Y 23%"}, {"frequency_cm-1": 94, "symmetry": "B3 (∥ a)", "relative_intensity": 0, "raman_active": true, "kinetic_energy": "La 70%, Y 21%"}, {"frequency_cm-1": 98, "symmetry": "B2 (∥ b)", "relative_intensity": 0, "raman_active": true, "kinetic_energy": "La 86%"}, {"frequency_cm-1": 99, "symmetry": "A", "relative_intensity": null, "raman_active": true, "kinetic_energy": "La 64%, Y 31%"}, {"frequency_cm-1": 99, "symmetry": "B1 (∥ c)", "relative_intensity": 0, "raman_active": true, "kinetic_energy": "La 84%"}, {"frequency_cm-1": 101, "symmetry": "A", "relative_intensity": null, "raman_active": true, "kinetic_energy": "La 60%, Y 33%"}, {"frequency_cm-1": 102, "symmetry": "B3 (∥ a)", "relative_intensity": 0, "raman_active": true, "kinetic_energy": "La 81%"}, {"frequency_cm-1": 107, "symmetry": "A", "relative_intensity": null, "raman_active": true, "kinetic_energy": "La 53%, Y 41%"}, {"frequency_cm-1": 114, "symmetry": "B1 (∥ c)", "relative_intensity": 0, "raman_active": true, "kinetic_energy": "Y 51%, La 39%"}, {"frequency_cm-1": 121, "symmetry": "B1 (∥ c)", "relative_intensity": 0, "raman_active": true, "kinetic_energy": "La 92%"}, {"frequency_cm-1": 123, "symmetry": "A", "relative_intensity": null, "raman_active": true, "kinetic_energy": "La 83%"}, {"frequency_cm-1": 125, "symmetry": "B3 (∥ a)", "relative_intensity": 0, "raman_active": true, "kinetic_energy": "La 93%"}, {"frequency_cm-1": 128, "symmetry": "B1 (∥ c)", "relative_intensity": 0, "raman_active": true, "kinetic_energy": "La 95%"}, {"frequency_cm-1": 130, "symmetry": "B2 (∥ b)", "relative_intensity": 0, "raman_active": true, "kinetic_energy": "La 78%, Y 17%"}, {"frequency_cm-1": 132, "symmetry": "B2 (∥ b)", "relative_intensity": 0, "raman_active": true, "kinetic_energy": "La 91%"}, {"frequency_cm-1": 132, "symmetry": "B1 (∥ c)", "relative_intensity": 0, "raman_active": true, "kinetic_energy": "La 67%, Y 28%"}, {"frequency_cm-1": 138, "symmetry": "B3 (∥ a)", "relative_intensity": 0, "raman_active": true, "kinetic_energy": "La 65%, Y 31%"}, {"frequency_cm-1": 139, "symmetry": "B2 (∥ b)", "relative_intensity": 1, "raman_active": true, "kinetic_energy": "La 67%, Y 29%"}, {"frequency_cm-1": 143, "symmetry": "B3 (∥ a)", "relative_intensity": 0, "raman_active": true, "kinetic_energy": "Y 73%, La 24%"}, {"frequency_cm-1": 143, "symmetry": "A", "relative_intensity": null, "raman_active": true, "kinetic_energy": "La 93%"}, {"frequency_cm-1": 144, "symmetry": "B2 (∥ b)", "relative_intensity": 0, "raman_active": true, "kinetic_energy": "Y 51%, La 47%"}, {"frequency_cm-1": 154, "symmetry": "B1 (∥ c)", "relative_intensity": 0, "raman_active": true, "kinetic_energy": "Y 71%, La 22%"}, {"frequency_cm-1": 156, "symmetry": "B3 (∥ a)", "relative_intensity": 0, "raman_active": true, "kinetic_energy": "Y 67%, La 27%"}, {"frequency_cm-1": 157, "symmetry": "A", "relative_intensity": null, "raman_active": true, "kinetic_energy": "Y 48%, La 44%"}, {"frequency_cm-1": 166, "symmetry": "B1 (∥ c)", "relative_intensity": 1, "raman_active": true, "kinetic_energy": "Y 60%, La 37%"}, {"frequency_cm-1": 169, "symmetry": "B2 (∥ b)", "relative_intensity": 0, "raman_active": true, "kinetic_energy": "Y 61%, La 32%"}, {"frequency_cm-1": 174, "symmetry": "B3 (∥ a)", "relative_intensity": 1, "raman_active": true, "kinetic_energy": "Y 53%, La 39%"}, {"frequency_cm-1": 181, "symmetry": "B3 (∥ a)", "relative_intensity": 0, "raman_active": true, "kinetic_energy": "La 87%"}, {"frequency_cm-1": 183, "symmetry": "B1 (∥ c)", "relative_intensity": 0, "raman_active": true, "kinetic_energy": "La 62%, Y 29%"}, {"frequency_cm-1": 184, "symmetry": "B2 (∥ b)", "relative_intensity": 3, "raman_active": true, "kinetic_energy": "La 65%, Y 25%"}, {"frequency_cm-1": 185, "symmetry": "A", "relative_intensity": null, "raman_active": true, "kinetic_energy": "Y 54%, La 36%"}, {"frequency_cm-1": 191, "symmetry": "B2 (∥ b)", "relative_intensity": 0, "raman_active": true, "kinetic_energy": "La 89%"}, {"frequency_cm-1": 196, "symmetry": "B2 (∥ b)", "relative_intensity": 3, "raman_active": true, "kinetic_energy": "Y 60%, La 26%"}, {"frequency_cm-1": 201, "symmetry": "A", "relative_intensity": null, "raman_active": true, "kinetic_energy": "Y 71%, La 18%"}, {"frequency_cm-1": 201, "symmetry": "B1 (∥ c)", "relative_intensity": 3, "raman_active": true, "kinetic_energy": "La 51%, Y 40%"}, {"frequency_cm-1": 203, "symmetry": "B3 (∥ a)", "relative_intensity": 0, "raman_active": true, "kinetic_energy": "La 49%, Y 40%"}, {"frequency_cm-1": 207, "symmetry": "B3 (∥ a)", "relative_intensity": 0, "raman_active": true, "kinetic_energy": "Y 57%, La 29%"}, {"frequency_cm-1": 207, "symmetry": "B1 (∥ c)", "relative_intensity": 0, "raman_active": true, "kinetic_energy": "Y 66%, O 20%"}, {"frequency_cm-1": 209, "symmetry": "A", "relative_intensity": null, "raman_active": true, "kinetic_energy": "Y 72%, La 17%"}, {"frequency_cm-1": 235, "symmetry": "B2 (∥ b)", "relative_intensity": 9, "raman_active": true, "kinetic_energy": "O 81%", "motion": "stretches Y–O and La–O"}, {"frequency_cm-1": 235, "symmetry": "B1 (∥ c)", "relative_intensity": 40, "raman_active": true, "kinetic_energy": "O 85%", "motion": "stretches Y–O and La–O"}, {"frequency_cm-1": 237, "symmetry": "B3 (∥ a)", "relative_intensity": 39, "raman_active": true, "kinetic_energy": "O 69%, Y 19%", "motion": "stretches Y–O and La–O"}, {"frequency_cm-1": 245, "symmetry": "B1 (∥ c)", "relative_intensity": 13, "raman_active": true, "kinetic_energy": "La 45%, Y 33%, O 22%"}, {"frequency_cm-1": 246, "symmetry": "B2 (∥ b)", "relative_intensity": 2, "raman_active": true, "kinetic_energy": "Y 42%, La 41%, O 17%"}, {"frequency_cm-1": 248, "symmetry": "B3 (∥ a)", "relative_intensity": 11, "raman_active": true, "kinetic_energy": "Y 47%, La 29%, O 24%", "motion": "stretches Y–O"}, {"frequency_cm-1": 261, "symmetry": "A", "relative_intensity": null, "raman_active": true, "kinetic_energy": "O 93%", "motion": "stretches Y–O"}, {"frequency_cm-1": 266, "symmetry": "B1 (∥ c)", "relative_intensity": 20, "raman_active": true, "kinetic_energy": "O 91%", "motion": "stretches La–O"}, {"frequency_cm-1": 266, "symmetry": "B2 (∥ b)", "relative_intensity": 8, "raman_active": true, "kinetic_energy": "O 97%", "motion": "stretches La–O"}, {"frequency_cm-1": 268, "symmetry": "B3 (∥ a)", "relative_intensity": 51, "raman_active": true, "kinetic_energy": "O 89%", "motion": "stretches La–O and Y–O"}, {"frequency_cm-1": 268, "symmetry": "B2 (∥ b)", "relative_intensity": 96, "raman_active": true, "kinetic_energy": "O 82%", "motion": "stretches La–O"}, {"frequency_cm-1": 270, "symmetry": "B3 (∥ a)", "relative_intensity": 37, "raman_active": true, "kinetic_energy": "O 90%", "motion": "stretches La–O"}, {"frequency_cm-1": 271, "symmetry": "B1 (∥ c)", "relative_intensity": 24, "raman_active": true, "kinetic_energy": "O 76%, Y 20%", "motion": "stretches Y–O and La–O"}, {"frequency_cm-1": 276, "symmetry": "A", "relative_intensity": null, "raman_active": true, "kinetic_energy": "O 97%"}, {"frequency_cm-1": 277, "symmetry": "B3 (∥ a)", "relative_intensity": 26, "raman_active": true, "kinetic_energy": "O 88%", "motion": "stretches La–O and Y–O"}, {"frequency_cm-1": 278, "symmetry": "B2 (∥ b)", "relative_intensity": 41, "raman_active": true, "kinetic_energy": "O 91%", "motion": "stretches La–O"}, {"frequency_cm-1": 280, "symmetry": "B1 (∥ c)", "relative_intensity": 8, "raman_active": true, "kinetic_energy": "O 90%"}, {"frequency_cm-1": 280, "symmetry": "A", "relative_intensity": null, "raman_active": true, "kinetic_energy": "O 97%", "motion": "stretches La–O"}, {"frequency_cm-1": 283, "symmetry": "B1 (∥ c)", "relative_intensity": 0, "raman_active": true, "kinetic_energy": "O 97%", "motion": "stretches La–O"}, {"frequency_cm-1": 286, "symmetry": "B2 (∥ b)", "relative_intensity": 6, "raman_active": true, "kinetic_energy": "O 92%", "motion": "stretches La–O and Y–O"}, {"frequency_cm-1": 287, "symmetry": "B3 (∥ a)", "relative_intensity": 18, "raman_active": true, "kinetic_energy": "O 95%", "motion": "stretches La–O"}, {"frequency_cm-1": 288, "symmetry": "B2 (∥ b)", "relative_intensity": 34, "raman_active": true, "kinetic_energy": "O 95%", "motion": "stretches La–O"}, {"frequency_cm-1": 292, "symmetry": "A", "relative_intensity": null, "raman_active": true, "kinetic_energy": "O 95%", "motion": "stretches La–O"}, {"frequency_cm-1": 292, "symmetry": "B3 (∥ a)", "relative_intensity": 5, "raman_active": true, "kinetic_energy": "O 95%", "motion": "stretches Y–O and La–O"}, {"frequency_cm-1": 293, "symmetry": "B1 (∥ c)", "relative_intensity": 13, "raman_active": true, "kinetic_energy": "O 95%", "motion": "stretches Y–O and La–O"}, {"frequency_cm-1": 297, "symmetry": "A", "relative_intensity": null, "raman_active": true, "kinetic_energy": "O 96%", "motion": "stretches La–O"}, {"frequency_cm-1": 300, "symmetry": "B3 (∥ a)", "relative_intensity": 30, "raman_active": true, "kinetic_energy": "O 92%", "motion": "stretches Y–O and La–O"}, {"frequency_cm-1": 301, "symmetry": "B2 (∥ b)", "relative_intensity": 14, "raman_active": true, "kinetic_energy": "O 93%", "motion": "stretches Y–O and La–O"}, {"frequency_cm-1": 302, "symmetry": "B1 (∥ c)", "relative_intensity": 100, "raman_active": true, "kinetic_energy": "O 87%", "motion": "stretches La–O and Y–O"}, {"frequency_cm-1": 304, "symmetry": "B3 (∥ a)", "relative_intensity": 2, "raman_active": true, "kinetic_energy": "O 95%", "motion": "stretches La–O"}, {"frequency_cm-1": 304, "symmetry": "B2 (∥ b)", "relative_intensity": 10, "raman_active": true, "kinetic_energy": "O 96%", "motion": "stretches La–O"}, {"frequency_cm-1": 306, "symmetry": "B1 (∥ c)", "relative_intensity": 6, "raman_active": true, "kinetic_energy": "O 96%", "motion": "stretches La–O"}, {"frequency_cm-1": 308, "symmetry": "A", "relative_intensity": null, "raman_active": true, "kinetic_energy": "O 95%", "motion": "stretches La–O"}, {"frequency_cm-1": 312, "symmetry": "B1 (∥ c)", "relative_intensity": 8, "raman_active": true, "kinetic_energy": "O 94%", "motion": "stretches La–O and Y–O"}, {"frequency_cm-1": 313, "symmetry": "A", "relative_intensity": null, "raman_active": true, "kinetic_energy": "O 94%", "motion": "stretches La–O and Y–O"}, {"frequency_cm-1": 321, "symmetry": "B2 (∥ b)", "relative_intensity": 0, "raman_active": true, "kinetic_energy": "O 95%", "motion": "stretches La–O"}, {"frequency_cm-1": 322, "symmetry": "B3 (∥ a)", "relative_intensity": 0, "raman_active": true, "kinetic_energy": "O 96%", "motion": "stretches La–O"}, {"frequency_cm-1": 323, "symmetry": "B2 (∥ b)", "relative_intensity": 3, "raman_active": true, "kinetic_energy": "O 97%", "motion": "stretches La–O"}, {"frequency_cm-1": 324, "symmetry": "A", "relative_intensity": null, "raman_active": true, "kinetic_energy": "O 95%", "motion": "stretches La–O and Y–O"}, {"frequency_cm-1": 331, "symmetry": "B3 (∥ a)", "relative_intensity": 0, "raman_active": true, "kinetic_energy": "O 93%", "motion": "stretches La–O"}, {"frequency_cm-1": 334, "symmetry": "B1 (∥ c)", "relative_intensity": 1, "raman_active": true, "kinetic_energy": "O 95%", "motion": "stretches La–O and Y–O"}, {"frequency_cm-1": 336, "symmetry": "A", "relative_intensity": null, "raman_active": true, "kinetic_energy": "O 93%"}, {"frequency_cm-1": 350, "symmetry": "B3 (∥ a)", "relative_intensity": 13, "raman_active": true, "kinetic_energy": "O 97%", "motion": "stretches La–O"}, {"frequency_cm-1": 351, "symmetry": "A", "relative_intensity": null, "raman_active": true, "kinetic_energy": "O 98%", "motion": "stretches La–O"}, {"frequency_cm-1": 352, "symmetry": "B1 (∥ c)", "relative_intensity": 1, "raman_active": true, "kinetic_energy": "O 97%", "motion": "stretches La–O"}, {"frequency_cm-1": 354, "symmetry": "B2 (∥ b)", "relative_intensity": 3, "raman_active": true, "kinetic_energy": "O 98%", "motion": "stretches La–O"}, {"frequency_cm-1": 358, "symmetry": "A", "relative_intensity": null, "raman_active": true, "kinetic_energy": "O 91%", "motion": "stretches Y–O and La–O"}, {"frequency_cm-1": 368, "symmetry": "A", "relative_intensity": null, "raman_active": true, "kinetic_energy": "O 98%", "motion": "stretches La–O and Y–O"}, {"frequency_cm-1": 371, "symmetry": "B3 (∥ a)", "relative_intensity": 0, "raman_active": true, "kinetic_energy": "O 99%", "motion": "stretches La–O and Y–O"}, {"frequency_cm-1": 373, "symmetry": "B1 (∥ c)", "relative_intensity": 0, "raman_active": true, "kinetic_energy": "O 98%", "motion": "stretches La–O and Y–O"}, {"frequency_cm-1": 374, "symmetry": "B2 (∥ b)", "relative_intensity": 0, "raman_active": true, "kinetic_energy": "O 96%", "motion": "stretches La–O and Y–O"}, {"frequency_cm-1": 378, "symmetry": "B1 (∥ c)", "relative_intensity": 0, "raman_active": true, "kinetic_energy": "O 98%", "motion": "stretches La–O and Y–O"}, {"frequency_cm-1": 379, "symmetry": "B3 (∥ a)", "relative_intensity": 0, "raman_active": true, "kinetic_energy": "O 98%", "motion": "stretches La–O"}, {"frequency_cm-1": 395, "symmetry": "B3 (∥ a)", "relative_intensity": 5, "raman_active": true, "kinetic_energy": "O 99%", "motion": "stretches Y–O and La–O"}, {"frequency_cm-1": 395, "symmetry": "B2 (∥ b)", "relative_intensity": 2, "raman_active": true, "kinetic_energy": "O 97%", "motion": "stretches La–O"}, {"frequency_cm-1": 396, "symmetry": "B1 (∥ c)", "relative_intensity": 0, "raman_active": true, "kinetic_energy": "O 99%", "motion": "stretches La–O"}, {"frequency_cm-1": 397, "symmetry": "B2 (∥ b)", "relative_intensity": 2, "raman_active": true, "kinetic_energy": "O 98%", "motion": "stretches La–O"}, {"frequency_cm-1": 410, "symmetry": "B2 (∥ b)", "relative_intensity": 0, "raman_active": true, "kinetic_energy": "O 99%", "motion": "stretches La–O and Y–O"}, {"frequency_cm-1": 410, "symmetry": "B3 (∥ a)", "relative_intensity": 0, "raman_active": true, "kinetic_energy": "O 98%", "motion": "stretches La–O and Y–O"}, {"frequency_cm-1": 418, "symmetry": "B1 (∥ c)", "relative_intensity": 0, "raman_active": true, "kinetic_energy": "O 99%", "motion": "stretches La–O"}, {"frequency_cm-1": 477, "symmetry": "B3 (∥ a)", "relative_intensity": 0, "raman_active": true, "kinetic_energy": "O 95%", "motion": "stretches La–O and Y–O"}, {"frequency_cm-1": 480, "symmetry": "A", "relative_intensity": null, "raman_active": true, "kinetic_energy": "O 95%", "motion": "stretches La–O"}, {"frequency_cm-1": 484, "symmetry": "B2 (∥ b)", "relative_intensity": 0, "raman_active": true, "kinetic_energy": "O 96%"}, {"frequency_cm-1": 488, "symmetry": "B1 (∥ c)", "relative_intensity": 0, "raman_active": true, "kinetic_energy": "O 95%"}, {"frequency_cm-1": 513, "symmetry": "B2 (∥ b)", "relative_intensity": 2, "raman_active": true, "kinetic_energy": "O 95%", "motion": "stretches La–O and Y–O"}, {"frequency_cm-1": 514, "symmetry": "B1 (∥ c)", "relative_intensity": 3, "raman_active": true, "kinetic_energy": "O 94%", "motion": "stretches La–O"}, {"frequency_cm-1": 514, "symmetry": "B3 (∥ a)", "relative_intensity": 5, "raman_active": true, "kinetic_energy": "O 95%", "motion": "stretches La–O"}, {"frequency_cm-1": 515, "symmetry": "A", "relative_intensity": null, "raman_active": true, "kinetic_energy": "O 100%", "motion": "stretches Y–O and La–O"}, {"frequency_cm-1": 520, "symmetry": "A", "relative_intensity": null, "raman_active": true, "kinetic_energy": "O 99%", "motion": "stretches La–O"}, {"frequency_cm-1": 528, "symmetry": "A", "relative_intensity": null, "raman_active": true, "kinetic_energy": "O 99%", "motion": "stretches La–O"}, {"frequency_cm-1": 537, "symmetry": "A", "relative_intensity": null, "raman_active": true, "kinetic_energy": "O 96%", "motion": "stretches La–O"}, {"frequency_cm-1": 540, "symmetry": "B2 (∥ b)", "relative_intensity": 0, "raman_active": true, "kinetic_energy": "O 96%", "motion": "stretches Y–O and La–O"}, {"frequency_cm-1": 541, "symmetry": "B1 (∥ c)", "relative_intensity": 0, "raman_active": true, "kinetic_energy": "O 97%", "motion": "stretches La–O and Y–O"}, {"frequency_cm-1": 542, "symmetry": "A", "relative_intensity": null, "raman_active": true, "kinetic_energy": "O 97%", "motion": "stretches La–O"}, {"frequency_cm-1": 546, "symmetry": "B3 (∥ a)", "relative_intensity": 0, "raman_active": true, "kinetic_energy": "O 97%", "motion": "stretches La–O and Y–O"}]}, "structure": {"cell": {"a": 11.066, "b": 11.075, "c": 11.144}, "sites": [["La", "4a", 0.2182, 0, 0.25], ["La", "4a", 0.7222, 0, 0.25], ["La", "4b", 0.25, 0.7813, 0], ["La", "4c", 0, 0.25, 0.2144], ["La", "4c", 0, 0.25, 0.7217], ["Y", "4b", 0.25, 0.2848, 0], ["Y", "8d", 0.0003, 0.0039, 0.9976], ["O", "8d", 0.0932, 0.1317, 0.3735], ["O", "8d", 0.1038, 0.3591, 0.8761], ["O", "8d", 0.126, 0.0945, 0.6355], ["O", "8d", 0.1281, 0.4026, 0.1291], ["O", "8d", 0.1346, 0.3746, 0.5964], ["O", "8d", 0.14, 0.1333, 0.0901]], "relaxed_in": "r²SCAN", "starting_structure": "a guess, made by putting other elements into another crystal's structure, and relaxing or resizing it with learned potentials"}, "ground_state": {"method": "r²SCAN", "program": "dft", "energy_above_hull_meV_per_atom": 28, "magnetic_order": "none"}, "notes_on_the_results": {"notes": ["The second strongest line, at 268 cm⁻¹, is 96% as strong as the strongest, so a small error could make them change places.", "The Born charges, as means over directions and each element's atoms, are 3.94 for La, 3.74 for Y and −2.58 for O. A line's dipole needn't follow from the mean Born charges, since their principal values run from 2.81 to 4.34 for Y."]}, "run_times": {"this_property": ["r²SCAN DFPT Γ-point phonons, permittivity and Born charges with their ground state (40 atoms, 16 k-points, further k-points of its own for the field's response): 2.8 min on 16 vCPUs (AMD EPYC)."]}}